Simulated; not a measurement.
{"formula": "Ra2CmTaO6", "space_group": "Fm-3m", "property": "orbital make-up of the electronic states", "method": {"name": "r²SCAN, with Löwdin's projections of the states", "program": "our DFT code", "known_error": "In our tests on 61 crystals, our DFT code and VASP agreed within 0.05 eV on a centre and 1 point on a share nine times in ten, but another choice of orbitals often changes a share by 10 to 60% of itself, and typically moves a centre by 0.1 eV, or by 0.3 for an early metal's d and 0.7 for a metal's p."}, "notes": ["Our DFT code projects the states on free atoms' orbitals, made orthogonal by Löwdin's method, and our own script averages over energy, so counts and shares are approximate.", "A shell's centre is the mean energy of the middle 80% of its filled states, over all its element's atoms, and its marks are the means around their 10% and 90% points. Its count includes its share of the bonds, so a formally empty shell has one too.", "What a shell has below the lowest energy that is counted, as in the 2s bands of N, O and F, is left out, so its count can be short.", "Energies are from the valence-band top, and states are counted down to −12 eV. A shell may have gaps between its marks, so its centre is a mean and needn't be a level. Weight in a distant band can pull a mark far out, and the centre too.", "In reality the 5f states of Cm are much changed by spin–orbit coupling and by correlation, which are left out, so their figures are only a rough guide.", "The shares of the highest filled and the lowest empty state are means over any states that are degenerate with them. Those within 0.3 eV can differ, since a flatter band nearby can outweigh that state.", "The rest of the states lies in shells that aren't named, such as most elements' outer s, or in no orbital, as between the atoms. Most metals' empty p shells aren't projected on, so their neighbours' counts and shares take in part of that weight.", "The empty d shell of Ra is projected on for the shares, and not for the counts.", "The d shells of Ra and Cm are wide enough to take in part of the neighbours' states, so their weight in the filled states can be too high.", "These states are calculated without spin–orbit coupling, which would split Ta 5d.", "The remaining notes are on the crystal's structure and ground state.", "Nearly all the compounds of Cm and Ra from which the hull is built are copies of like elements' compounds, so a missing competing phase is likelier than usual.", "The gap in r²SCAN is typically 20 to 30% too narrow, by our tests.", "With spin–orbit coupling a gap in r²SCAN is usually too narrow, so it needn't be nearer the real one than the gap without.", "r²SCAN can choose the wrong magnetic order, or give one to a crystal that really has none."], "caution": "The crystal's structure or ground state is in some doubt; see the notes after the results.", "structure": {"cell": {"a": 8.66}, "sites": [["Ra", "8c", 0.25, 0.25, 0.25], ["Cm", "4a", 0, 0, 0], ["Ta", "4b", 0.5, 0.5, 0.5], ["O", "24e", 0.2689, 0, 0]], "relaxed_in": "r²SCAN", "starting_structure": "a guess, made by putting other elements into another crystal's structure, with its cell estimated from like compounds, by learned potentials and a fit to DFT's volumes"}, "values": {"filled_shells": {"Cm 6d": {"electrons_per_atom": 1.4, "centre_eV": -3.61, "lower_mark_eV": -8.1, "upper_mark_eV": -2.2}, "Cm 5f": {"electrons_per_atom": 7.1, "centre_eV": -0.99, "lower_mark_eV": -2.6, "upper_mark_eV": -0.3}, "Ta 5d": {"electrons_per_atom": 2.4, "centre_eV": -4.26, "lower_mark_eV": -5.4, "upper_mark_eV": -3.5}, "O 2p": {"electrons_per_atom": 5.0, "centre_eV": -2.83, "lower_mark_eV": -4.6, "upper_mark_eV": -1.4}}, "shares_within_0.3_eV_of_the_valence_band_top_percent": {"Cm 5f": 63, "O 2p": 33, "Ta 5d": 1, "Cm 6d": 1, "the rest": 2}, "shares_within_0.3_eV_of_the_conduction_band_bottom_percent": {"Ta 5d": 53, "Cm 6d": 31, "Ra 6d": 8, "O 2p": 5, "the rest": 2}, "shares_of_the_highest_filled_state_percent": {"Cm 5f": 55, "O 2p": 42, "Ra 6d": 2, "the rest": 2}, "shares_of_the_lowest_empty_state_percent": {"Ta 5d": 59, "Cm 6d": 32, "Ra 6d": 6, "O 2p": 1, "the rest": 3}, "other_spins_edge_below_the_valence_band_top_eV": 1.23, "other_spins_edge_above_the_conduction_band_bottom_eV": 0.28, "top_and_bottom_have_opposite_spins": false}, "ground_state": {"method": "r²SCAN", "program": "our DFT code", "energy_above_hull_meV_per_atom": 0, "magnetic_order": "ferromagnetic", "kind_of_order_is_decided_in_this_method": false}, "notes_on_the_results": {"notes": ["The remaining notes are on the crystal's structure and ground state.", "The crystal's relaxation began in space group I4/m with 10 atoms in the primitive cell, and ended within 0.03 Å of the higher symmetry of space group Fm-3m.", "The magnetic order is undecided, since the lowest states are too close to rank with confidence.", "The gap depends on the order: in r²SCAN and on the same k-points, another state, with opposed spins and no net moment, has a gap that is 0.32 eV wider."]}, "run_times": {"this_property": ["Our DFT code, r²SCAN single point with density of states, 2 runs (10 atoms, 6×6×6 k-mesh, 13×13×13 k-mesh for the density of states, spin-polarised): 26 to 67 s each on 16 vCPUs.", "Of these, the runs added for the analysis of the shells (methods run: r²SCAN) used 6.9 vCPU-minutes.", "Of these, the runs added for the analysis of the band edges (methods run: r²SCAN) used 18 vCPU-minutes.", "A calculation may also rest on runs that weren't added for it."]}}